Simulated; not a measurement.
{"formula": "YBi7Ti6O24", "space_group": "P1", "property": "band gap", "method": {"name": "HSE06, without phonons or spin–orbit coupling, but for the values that name the coupling", "program": "dft", "known_error": "In our tests on 25 oxides of early transition metals to which it gave 2 to 4 eV, HSE06 missed the measured gap, mostly an edge of absorption, by 0.4 eV on average, and was usually too wide."}, "notes": ["The change that spin–orbit coupling makes to the gap is from HSE06 made self-consistent with it.", "Coordinates of k are in the reciprocal axes of the conventional cell."], "values": {"band_gap_eV": 3.65, "gap_type": "indirect", "valence_top_at": "zone-boundary point k = (0.5, 0.5, 0.5)", "conduction_bottom_at": "Γ", "least_direct_gap_eV": 3.94, "least_direct_gap_at": "zone-boundary point k = (0, 0, 0.5)", "band_gap_with_spin_orbit_eV": 3.25, "least_direct_gap_with_spin_orbit_eV": 3.54}, "structure": {"cell": {"a": 5.376, "b": 5.434, "c": 16.879, "alpha": 80.74, "beta": 89.97, "gamma": 89.63}, "sites": [["Y", "1a", 0.0004, -0.0004, 0.0001], ["Bi", "1a", 0.0031, 0.1528, 0.7384], ["Bi", "1a", 0.0151, 0.8895, 0.2868], ["Bi", "1a", 0.4695, 0.3913, 0.2865], ["Bi", "1a", 0.4803, 0.6511, 0.737], ["Bi", "1a", 0.4812, 0.496, 0.0061], ["Bi", "1a", 0.5097, 0.7985, 0.441], ["Bi", "1a", 0.9759, 0.297, 0.4407], ["Ti", "1a", 0.4987, 0.8991, 0.1249], ["Ti", "1a", 0.496, 0.167, 0.6124], ["Ti", "1a", 0.4981, 0.0245, 0.8804], ["Ti", "1a", 0.979, 0.5262, 0.881], ["Ti", "1a", 0.9836, 0.3949, 0.1244], ["Ti", "1a", 0.9854, 0.6673, 0.6123], ["O", "1a", 0.0588, 0.3339, 0.2295], ["O", "1a", 0.0566, 0.5403, 0.7667], ["O", "1a", 0.1868, 0.7741, 0.9059], ["O", "1a", 0.1949, 0.6782, 0.0869], ["O", "1a", 0.2138, 0.3686, 0.6328], ["O", "1a", 0.2334, 0.5689, 0.3679], ["O", "1a", 0.2486, 0.0692, 0.3676], ["O", "1a", 0.2649, 0.8692, 0.6322], ["O", "1a", 0.2684, 0.1682, 0.0901], ["O", "1a", 0.2681, 0.2589, 0.9034], ["O", "1a", 0.4205, 0.0412, 0.766], ["O", "1a", 0.4232, 0.8295, 0.2304], ["O", "1a", 0.5322, 0.2167, 0.5093], ["O", "1a", 0.5817, 0.9156, 0.9947], ["O", "1a", 0.6801, 0.5737, 0.1242], ["O", "1a", 0.6821, 0.7023, 0.8637], ["O", "1a", 0.7289, 0.3995, 0.6488], ["O", "1a", 0.7331, 0.5703, 0.3676], ["O", "1a", 0.7498, 0.8982, 0.6498], ["O", "1a", 0.7502, 0.0702, 0.3682], ["O", "1a", 0.7893, 0.0787, 0.1233], ["O", "1a", 0.7889, 0.201, 0.8668], ["O", "1a", 0.909, 0.415, 0.9946], ["O", "1a", 0.9475, 0.7187, 0.5093]], "relaxed_in": "r²SCAN", "starting_structure": "a guess, made by putting other elements into another crystal's structure, and relaxing or resizing it with learned potentials"}, "ground_state": {"method": "r²SCAN", "program": "dft", "energy_above_hull_meV_per_atom": 1, "band_gap_eV": 2.63, "band_gap_with_spin_orbit_eV": 2.54, "magnetic_order": "none"}, "run_times": {"this_property": ["HSE06 single point with band energies (38 atoms, 30 k-points, bands at 7 k-points): 91 s on 32 vCPUs (AMD EPYC).", "HSE06 single point with band energies (38 atoms, 9 k-points, bands at 4 k-points): 44 s on 16 vCPUs (AMD EPYC).", "HSE06+SOC single point with band energies (38 atoms, 9 k-points, bands at 4 k-points): 5.5 min on 32 vCPUs (AMD EPYC).", "Together these used 3.9 vCPU-hours."]}}